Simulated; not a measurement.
{"formula": "HfVAl", "space_group": "Amm2", "property": "Bader charges", "method": {"name": "r²SCAN, with Bader's analysis of the density", "program": "our DFT code", "known_error": "In our tests on over 100 crystals, our DFT code's and VASP's mean charges of an element differed by 0.01 e in the median, and by about 0.3 e at most, in perchlorates, where our DFT code's match a calculation with all the electrons."}, "notes": ["Sites are numbered by element in the order of the structure's list, and are given only where an element's atoms differ by 0.05 e or more.", "A Bader charge is not an oxidation state: in a salt it's usually smaller, and in an alloy it also counts how the atoms share the space.", "Our own script averages the atoms' charges, and gives any maximum of the density on a bond between two like atoms of a non-metal or metalloid to those atoms.", "Electrons between the atoms, as in an electride, count as an atom's unless the density has a maximum there.", "The values leave out spin–orbit coupling.", "The remaining notes are on the crystal's structure and ground state.", "r²SCAN can give a metal moments that are too large, or that the real one lacks, and can choose the wrong order.", "r²SCAN's large moments on V made several metals' volumes over 5% too large in our tests."], "structure": {"cell": {"a": 8.597, "b": 5.282, "c": 9.067}, "sites": [["Hf", "4c", 0.1817, 0, 0], ["Hf", "4c", 0.3089, 0, 0.336], ["V", "2a", 0, 0, 0.4943], ["V", "2b", 0.5, 0, 0.8379], ["V", "4d", 0, 0.2276, 0.2545], ["Al", "4c", 0.2445, 0, 0.6712], ["Al", "4e", 0.5, 0.2442, 0.0829]], "relaxed_in": "r²SCAN", "starting_structure": "a guess, made by putting other elements into another crystal's structure, and relaxing or resizing it with learned potentials"}, "values": {"mean_charges_e": {"Hf": 1.0, "V": -0.33, "Al": -0.67}, "charges_of_unlike_sites_e": {"V1": -0.34, "V2": -0.17, "V3": -0.4, "Al1": -0.63, "Al2": -0.72}, "mean_basin_volumes_Å3": {"Hf": 17.1, "V": 16.2, "Al": 18.2}}, "ground_state": {"method": "r²SCAN", "program": "our DFT code", "energy_above_hull_meV_per_atom": 35, "magnetic_order": "antiferromagnetic"}, "run_times": {"this_property": ["Our DFT code, r²SCAN single point with Bader charges (24 atoms, 224 k-points, spin-polarised): 4.2 min on 16 vCPUs (Intel Xeon)."]}}